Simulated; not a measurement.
{"material": "Pm-3m HoHg(110) on I4/m CsAgO(110)", "family": "metals on semiconductors and insulators", "design": {"substrate": "CsAgO", "film": "HoHg", "fit": 1}, "method": "One abrupt interface between two stoichiometric slabs in vacuum, at 0 K, with the film strained to the substrate. Indices are on the axes of each space group's standard setting. Each crystal was relaxed beforehand in r²SCAN+rVV10 in VASP. The learned potential PET-MAD ranked its faces and endings, and with D3 chose the arrangement, and but for magnetic metals and some other magnets set the film's thinning and inner displacements and each slab's far face, which DFT holds as they are. r²SCAN+rVV10 in our DFT code (PAW, 480 eV, dipole correction) relaxed up to 6 Å on each side of the interface, and the same atoms of each slab alone, for up to three pairs of endings. The values are those of the pair with the highest work of separation less the cost of its two cuts, which is the potential's less what the bare slabs gain in DFT. Band edges are those of the unstrained bulk crystals in HSE06, plus any spin–orbit shift from r²SCAN in VASP, lined up by the atoms' potentials in each slab's middle, and followed to the interface along any field there.", "check_against_measurements": {"summary": "The barriers were compared with published measurements on 249 pairs, whatever face was measured and with a pair's two barriers related by its measured gap, and were 0.45 eV off for electrons and 0.53 for holes (root mean square), with the largest misses on wide gaps. Their differences between two substrates under one metal beat predicting none, though for electrons only narrowly without the gaps of over 5 eV, but those between two metals on one substrate didn't: they were 0.44 eV off against 0.38, though 70% of those measured at 0.2 eV or more had the right sign. The works were compared with those of 62 pairs, mostly from liquid drops on ceramics or glass and then raised by 28% (the median by which the solid metals' calculated surface energies exceed their liquids' measured surface tensions), and were 0.76 J/m² too high on average, most of all on nitrides, SiC and diamond, and their differences were worse than predicting none (1.04 against 0.54 J/m²). The dipole is unchecked. Where two metals' barriers were calculated to differ by 0.65 eV or more, the measured difference was typically a third of that, so a ranking of metals is the calculation's, and may not hold in real contacts. The 25 electron barriers that were calculated at 0.6 eV or less, with 1.5 eV or more for holes, were 0.5 eV too low on average. About a fifth of the library was added after this comparison: most of its magnets, ordered alloys and semimetals, every crystal of over 24 atoms, and those with Pr, Nd or a noble gas. Eleven electron barriers with those metals, seven of them Cr's, were then 0.77 eV off, or 0.43 without Cr on BN, which was 2.2 eV too low. Three more were stopped unfinished.", "properties": {"electron barrier": {"bar": "missed, with an error in a change of substrate of 0.63 eV, against a bar of 0.40 and 1.31 for predicting no change", "least_change_taken_as_resolved": "0.65 eV"}, "hole barrier": {"bar": "missed, with an error in a change of substrate of 0.80 eV, against a bar of 0.40 and 1.71 for predicting no change", "least_change_taken_as_resolved": "0.8 eV"}}, "failed": {"a barrier's change between two metals on one substrate": "an error of 0.44 eV, against a bar of 0.40 and 0.38 for predicting no change", "work of separation": "an error in a change of 1.04 J/m², against a bar of 0.45 and 0.54 for predicting no change"}}, "known_limit": "Against measurements of liquid metals on crystals with a gap, this method's works of separation did worse than predicting no change. They are those of ideal, clean faces, and can be many times the measured ones, above all on diamond, SiC and nitrides. Where our DFT code holds a lanthanide's 4f shell in the core, it uses pslibrary's PAW files with an added f projector. That projector was set by agreement with VASP, so a repeat in VASP isn't wholly independent. Our DFT code often warns that a k-mesh, which is shifted off Γ, lacks the crystal's symmetry. For 107 bulk crystals with that warning, the HSE06 gaps were within 0.1 eV of VASP's. Its effect on the slabs is untested.", "warnings": ["The 4f electrons of Ho are held in the core, as for a trivalent atom, by pslibrary's PAW files with an added f projector that was set by agreement with VASP.", "Nothing tests how far the two crystals would react in time, or whether this interface could be grown. Other faces, endings or oxygen contents can give very different values."], "caution": "Some of these results are doubtful; see the notes after them.", "substrate": {"formula": "CsAgO", "space_group": "I4/m", "lattice_lengths_A": [10.12, 10.12, 6.149], "face": "(110)", "cells_in_the_ending": 1, "outer_planes_before_relaxing": "Cs₂AgO₂, Ag₂ at 2.2 Å", "on_the_relaxed_bare_face": "each element's outermost atom lies at a depth of 0.0 Å for Cs, 0.3 Å for Ag and 0.3 Å for O", "hse06_gap_eV": 2.73, "r2scan_rvv10_gap_without_spin_orbit_coupling_eV": 1.8, "spin_orbit_coupling_included": true, "bare_ionisation_energy_eV": 3.79, "bare_electron_affinity_eV": 1.06}, "film": {"formula": "HoHg", "space_group": "Pm-3m", "lattice_lengths_A": [3.66, 3.66, 3.66], "face": "(110)", "cells_in_the_ending": 1, "outer_planes_before_relaxing": "HoHg, HoHg at 2.6 Å", "on_the_relaxed_bare_face": "each element's outermost atom lies at a depth of 0.0 Å for Ho and 0.2 Å for Hg", "note": "The lattice lengths are the unstrained crystal's, and the bare levels the strained film's.", "bare_work_function_eV": 3.72}, "fit": "7 cells of HoHg(110) on 3 of CsAgO(110), with [1-11] along [001], in 132.0 Å² and 178 atoms; the film is strained by +3.6% and −3.9% in the plane and −0.3% along its normal", "values": {"electron_barrier_eV": 0.22, "hole_barrier_eV": 2.51, "work_of_separation_J_per_m2": 2.02, "shortest_distance_across_A": 2.01, "interface_dipole_eV": 2.44}, "standard_errors": {"electron_barrier_eV": 0.2, "hole_barrier_eV": 0.2, "interface_dipole_eV": 0.2}, "definitions": {"electron_barrier_eV": "The substrate's conduction edge less the Fermi level.", "hole_barrier_eV": "The Fermi level less the substrate's valence edge.", "work_of_separation_J_per_m2": "The energy to part the interface into two relaxed slabs, with the film still strained.", "shortest_distance_across_A": "The shortest distance between an atom of the substrate and one of the film.", "interface_dipole_eV": "How far joining raises the film's levels against the substrate's, from where a common vacuum level puts them.", "standard_errors": "Rough allowances for tied endings, a field in a slab, charge in r²SCAN's bands or a semimetal's gap on the k-mesh. They aren't statistical, and leave out the method's own error."}, "search": ["the learned potential PET-MAD, with D3's dispersion, relaxed 32 placings, and has a work of separation of 1.83 J/m² for this one", "CsAgO ends, before relaxing and in one cell of its face, in Cs₂AgO₂, Ag₂ at 2.2 Å", "HoHg ends, before relaxing and in one cell of its face, in HoHg, HoHg at 2.6 Å", "the potential has no spin, and was given Y in place of Ho"], "other_endings": [], "bonding": "shortest distance across 2.01 Å (Ho–O, the film's atom first); contacts within 1.17 times their covalent radii and 0.7 Å of both atoms' shortest: Ho–O 6.1 per nm² at 2.01–2.14 Å, Hg–Ag 2.3 per nm² at 2.71–2.91 Å, Hg–Cs 2.3 per nm² at 3.55–3.89 Å", "structure": {"cell_A": [[6.149, 0.0, 0.0], [-3.075, 21.468, 0.0], [0.0, 0.0, 46.08]], "symbols": "Cs Cs O Ag O Ag Ag O Ag O Cs Cs Cs Cs O Ag O Ag Ag O Ag O Cs Cs Cs Cs O Ag O Ag Ag O Ag O Cs Cs Cs Cs O Ag O Ag Ag O Ag O Cs Cs Cs Cs O Ag O Ag Ag O Ag O Cs Cs Cs Cs O Ag O Ag Ag O Ag O Cs Cs Cs Cs O Ag O Ag Ag O Ag O Cs Cs Cs Cs O Ag O Ag Ag O Ag O Cs Cs Cs Cs O Ag O Ag Ag O Ag O Cs Cs Ho Hg Ho Hg Ho Hg Ho Hg Ho Hg Ho Hg Ho Hg Ho Hg Ho Hg Ho Hg Ho Hg Ho Hg Ho Hg Ho Hg Ho Hg Ho Hg Ho Hg Ho Hg Ho Hg Ho Hg Ho Hg Ho Hg Ho Hg Ho Hg Ho Hg Ho Hg Ho Hg Ho Hg Ho Hg Ho Hg Ho Hg Ho Hg Ho Hg Ho Hg Ho Hg", "substrate_atoms": 108, "positions_from_the_learned_potential_A": [[0.0, 16.61, 6.81], [3.08, 19.19, 6.82], [3.07, 16.37, 7.19], [3.08, 0.01, 7.17], [0.01, 19.42, 7.2], [3.08, 16.38, 9.23], [-0.0, 19.42, 9.24], [3.07, 16.37, 11.27], [3.07, 14.32, 11.29], [-0.0, 19.43, 11.29], [-0.0, 16.48, 11.4], [3.07, 19.31, 11.4], [3.07, 16.47, 14.22], [0.0, 19.3, 14.23], [-0.0, 16.35, 14.34], [3.07, 21.46, 14.34], [3.07, 19.41, 14.35], [0.0, 16.36, 16.38], [3.07, 19.42, 16.4], [-0.0, 16.37, 18.43], [-0.0, 14.32, 18.44], [3.07, 19.43, 18.45], [3.07, 16.48, 18.55], [-0.0, 19.31, 18.56], [0.0, 16.47, 21.38], [3.07, 19.3, 21.39], [3.08, 16.23, 21.69], [3.02, 0.2, 21.96], [0.13, 19.6, 21.9], [2.91, 15.63, 23.81], [0.21, 19.84, 24.04], [-1.12, 16.82, 27.47], [2.59, 14.76, 26.27], [0.56, 18.65, 25.91], [-0.23, 16.16, 24.95], [3.38, 18.92, 25.46], [0.0, 2.29, 6.81], [3.08, 4.88, 6.82], [3.07, 2.06, 7.19], [0.0, 7.16, 7.17], [0.01, 5.11, 7.2], [3.08, 2.07, 9.23], [-0.0, 5.1, 9.24], [3.07, 2.05, 11.27], [3.07, 0.01, 11.29], [-0.0, 5.12, 11.29], [-0.0, 2.17, 11.4], [3.07, 5.0, 11.4], [3.07, 2.16, 14.22], [0.0, 4.99, 14.23], [-0.0, 2.04, 14.34], [3.07, 7.15, 14.34], [3.07, 5.1, 14.35], [-0.0, 2.05, 16.38], [3.07, 5.11, 16.4], [-0.0, 2.05, 18.43], [-0.0, 0.01, 18.44], [3.07, 5.12, 18.45], [3.07, 2.17, 18.55], [-0.0, 5.0, 18.56], [0.0, 2.16, 21.38], [3.07, 4.99, 21.39], [2.73, 2.21, 22.42], [-0.07, 7.18, 22.07], [-0.35, 5.19, 22.51], [2.13, 1.0, 24.4], [4.94, 5.86, 24.3], [1.48, 2.39, 26.11], [0.09, 21.14, 26.5], [3.76, 6.03, 25.99], [4.93, 2.46, 25.14], [1.81, 4.54, 24.5], [3.08, 9.45, 6.81], [0.01, 12.04, 6.82], [-0.0, 9.22, 7.19], [3.08, 14.32, 7.17], [3.08, 12.27, 7.2], [0.0, 9.23, 9.23], [3.07, 12.26, 9.24], [-0.0, 9.21, 11.27], [-0.0, 7.16, 11.29], [3.07, 12.27, 11.29], [3.07, 9.32, 11.4], [-0.0, 12.15, 11.4], [0.0, 9.32, 14.22], [3.07, 12.14, 14.23], [3.07, 9.2, 14.34], [-0.0, 14.3, 14.34], [0.0, 12.26, 14.35], [3.07, 9.21, 16.38], [-0.0, 12.26, 16.4], [3.07, 9.21, 18.43], [3.07, 7.16, 18.44], [-0.0, 12.27, 18.45], [-0.0, 9.32, 18.55], [3.07, 12.15, 18.56], [3.07, 9.32, 21.38], [0.0, 12.14, 21.39], [0.06, 9.21, 21.94], [3.07, 14.18, 21.57], [3.03, 12.15, 21.77], [-0.05, 9.29, 23.99], [2.78, 12.18, 23.82], [-0.2, 9.54, 26.05], [0.37, 6.83, 26.48], [2.61, 11.83, 25.88], [2.99, 8.89, 25.27], [-0.39, 12.42, 25.34], [-2.0, 15.22, 39.27], [1.07, 15.22, 39.16], [-0.03, 13.67, 36.54], [-0.9, 16.75, 36.66], [-2.01, 15.21, 33.95], [1.07, 15.21, 33.95], [0.09, 13.68, 31.41], [-1.05, 16.8, 31.36], [-1.85, 15.39, 28.71], [1.28, 14.77, 28.81], [0.19, 18.28, 39.27], [3.27, 18.28, 39.16], [2.17, 16.74, 36.54], [1.29, 19.81, 36.66], [0.19, 18.27, 33.95], [3.27, 18.27, 33.95], [2.0, 16.75, 31.25], [1.19, 19.89, 31.35], [0.26, 18.32, 27.9], [3.16, 18.53, 29.07], [1.51, 2.95, 39.27], [4.58, 2.95, 39.16], [3.48, 1.4, 36.54], [2.61, 4.48, 36.66], [1.51, 2.94, 33.95], [4.58, 2.94, 33.95], [3.35, 1.53, 31.37], [2.77, 4.61, 31.03], [1.73, 2.53, 28.07], [4.75, 3.07, 28.9], [2.39, 21.35, 39.27], [-0.69, 21.35, 39.16], [-1.79, 19.8, 36.54], [0.42, 1.41, 36.66], [2.39, 21.34, 33.95], [-0.69, 21.34, 33.95], [-1.83, 19.79, 31.49], [0.32, 1.44, 31.29], [5.2, 0.01, 28.82], [-0.94, 21.06, 29.02], [-0.25, 9.08, 39.27], [2.83, 9.08, 39.16], [1.73, 7.54, 36.54], [0.86, 10.61, 36.66], [-0.25, 9.07, 33.95], [2.83, 9.07, 33.95], [1.7, 7.57, 31.3], [0.98, 10.63, 31.12], [-0.19, 9.27, 28.08], [2.9, 9.0, 28.89], [3.71, 6.01, 39.27], [0.63, 6.02, 39.16], [-0.47, 4.47, 36.54], [4.81, 7.55, 36.66], [3.7, 6.01, 33.95], [0.63, 6.01, 33.95], [-0.35, 4.47, 31.38], [4.78, 7.5, 31.11], [3.8, 6.0, 28.02], [0.7, 5.71, 28.91], [1.95, 12.15, 39.27], [-1.13, 12.15, 39.16], [3.92, 10.6, 36.54], [3.05, 13.68, 36.66], [1.95, 12.14, 33.95], [-1.13, 12.14, 33.95], [4.05, 10.62, 31.24], [3.15, 13.65, 31.28], [2.52, 12.02, 27.89], [-0.69, 12.27, 28.89]], "relaxed_positions_A": [[0.0, 16.61, 6.81], [3.08, 19.19, 6.82], [3.07, 16.37, 7.19], [3.08, 0.01, 7.17], [0.01, 19.42, 7.2], [3.08, 16.38, 9.23], [-0.0, 19.42, 9.24], [3.07, 16.37, 11.27], [3.07, 14.32, 11.29], [0.0, 19.43, 11.29], [0.0, 16.48, 11.4], [3.07, 19.31, 11.4], [3.07, 16.47, 14.22], [0.0, 19.3, 14.23], [0.0, 16.35, 14.34], [3.07, 21.46, 14.34], [3.07, 19.41, 14.35], [0.0, 16.36, 16.38], [3.07, 19.42, 16.4], [0.0, 16.37, 18.43], [0.0, 14.32, 18.44], [3.07, 19.43, 18.45], [3.07, 16.48, 18.55], [0.0, 19.31, 18.56], [0.0, 16.47, 21.38], [3.07, 19.3, 21.39], [3.12, 16.19, 21.51], [3.11, 0.27, 21.49], [-0.04, 19.67, 21.66], [3.21, 15.47, 23.68], [-0.42, 20.25, 23.7], [-0.78, 16.87, 27.47], [2.84, 14.51, 26.14], [1.6, 19.46, 27.52], [0.16, 16.41, 25.01], [3.27, 18.41, 25.58], [0.0, 2.29, 6.81], [3.08, 4.88, 6.82], [3.07, 2.06, 7.19], [0.0, 7.16, 7.17], [0.01, 5.11, 7.2], [3.08, 2.07, 9.23], [-0.0, 5.1, 9.24], [3.07, 2.05, 11.27], [3.07, 0.01, 11.29], [0.0, 5.12, 11.29], [0.0, 2.17, 11.4], [3.07, 5.0, 11.4], [3.07, 2.16, 14.22], [0.0, 4.99, 14.23], [0.0, 2.04, 14.34], [3.07, 7.15, 14.34], [3.07, 5.1, 14.35], [0.0, 2.05, 16.38], [3.07, 5.11, 16.4], [0.0, 2.05, 18.43], [0.0, 0.01, 18.44], [3.07, 5.12, 18.45], [3.07, 2.17, 18.55], [0.0, 5.0, 18.56], [0.0, 2.16, 21.38], [3.07, 4.99, 21.39], [3.13, 2.28, 21.45], [-0.09, 7.17, 22.1], [-0.35, 5.2, 22.51], [1.4, 0.53, 25.57], [4.79, 5.76, 24.27], [0.79, 2.44, 26.28], [0.05, 20.3, 26.3], [3.54, 5.96, 25.89], [4.44, 2.12, 24.95], [1.61, 4.33, 24.49], [3.08, 9.45, 6.81], [0.01, 12.04, 6.82], [-0.0, 9.22, 7.19], [3.08, 14.32, 7.17], [3.08, 12.27, 7.2], [0.0, 9.23, 9.23], [3.07, 12.26, 9.24], [0.0, 9.21, 11.27], [0.0, 7.16, 11.29], [3.07, 12.27, 11.29], [3.07, 9.32, 11.4], [0.0, 12.15, 11.4], [0.0, 9.32, 14.22], [3.07, 12.14, 14.23], [3.07, 9.2, 14.34], [0.0, 14.3, 14.34], [0.0, 12.26, 14.35], [3.07, 9.21, 16.38], [0.0, 12.26, 16.4], [3.07, 9.21, 18.43], [3.07, 7.16, 18.44], [0.0, 12.27, 18.45], [0.0, 9.32, 18.55], [3.07, 12.15, 18.56], [3.07, 9.32, 21.38], [0.0, 12.14, 21.39], [0.06, 9.2, 21.89], [3.05, 14.15, 21.38], [3.01, 12.13, 21.67], [-0.03, 9.27, 23.95], [2.8, 12.29, 23.77], [-0.13, 9.44, 26.02], [0.23, 6.83, 26.33], [2.6, 11.87, 25.87], [3.0, 8.9, 25.22], [-0.36, 12.41, 25.29], [-1.9, 15.18, 39.08], [1.17, 15.18, 38.97], [0.07, 13.63, 36.36], [-0.8, 16.71, 36.47], [-1.9, 15.17, 33.76], [1.17, 15.17, 33.76], [0.16, 13.62, 31.22], [-0.84, 16.71, 31.32], [-1.67, 15.32, 28.52], [1.47, 14.79, 28.68], [0.29, 18.24, 39.08], [3.37, 18.24, 38.97], [2.27, 16.7, 36.36], [1.4, 19.77, 36.47], [0.29, 18.24, 33.76], [3.37, 18.24, 33.76], [2.22, 16.5, 31.25], [1.35, 19.83, 31.25], [0.32, 18.18, 28.67], [3.38, 18.19, 29.21], [1.61, 2.91, 39.08], [4.69, 2.91, 38.97], [3.59, 1.36, 36.36], [2.72, 4.44, 36.47], [1.61, 2.9, 33.76], [4.69, 2.9, 33.76], [3.44, 1.42, 31.2], [2.72, 4.51, 31.09], [1.27, 2.85, 28.19], [4.35, 2.91, 28.76], [2.49, 21.31, 39.08], [-0.58, 21.31, 38.97], [-1.68, 19.77, 36.36], [0.52, 1.37, 36.47], [2.49, 21.3, 33.76], [-0.58, 21.3, 33.76], [-1.71, 19.84, 31.32], [0.36, 1.4, 31.05], [5.33, -0.32, 28.57], [-0.85, 21.37, 28.86], [-0.14, 9.04, 39.08], [2.93, 9.04, 38.97], [1.83, 7.5, 36.36], [0.96, 10.57, 36.47], [-0.15, 9.03, 33.76], [2.93, 9.03, 33.76], [1.78, 7.54, 31.21], [1.09, 10.62, 30.92], [-0.15, 9.21, 28.04], [2.93, 8.93, 28.79], [3.81, 5.98, 39.08], [0.73, 5.98, 38.97], [-0.37, 4.43, 36.36], [4.91, 7.51, 36.47], [3.81, 5.97, 33.76], [0.73, 5.97, 33.76], [-0.41, 4.43, 31.15], [4.83, 7.41, 30.84], [3.79, 5.91, 27.89], [0.74, 5.98, 28.84], [2.05, 12.11, 39.08], [-1.02, 12.11, 38.97], [4.03, 10.56, 36.36], [3.15, 13.64, 36.47], [2.05, 12.1, 33.76], [-1.02, 12.1, 33.76], [4.15, 10.49, 31.12], [3.23, 13.44, 31.01], [2.5, 11.95, 27.88], [-0.72, 12.18, 28.81]], "largest_force_eV_per_A": 0.056}, "notes_on_the_results": {"warnings": ["The Fermi level has reached r²SCAN's own conduction band, whose carriers hold it back, so the barriers are less sure. The edges are read just behind the relaxed atoms.", "The joined cell has rearranged, moving an atom of Ag in CsAgO by 3.0 Å, and another search could end elsewhere.", "The crystals have begun to react or mix, and the values include that. These atoms have lost at least half of their shortest bonds to their own crystal, and are bonded to the other: 5 O of CsAgO (from Ag to Ho), 3 Ag of CsAgO (from O to Hg), 1 Cs of CsAgO (from O to Ho) and 1 Ag of CsAgO (from O to Ho)."]}, "run_times": ["structure search with the learned potential PET-MAD and D3 (178 atoms): 337 s on 16 vCPUs (AMD EPYC).", "r²SCAN+rVV10 potentials and edges of a bulk crystal in our DFT code (12 atoms): 8 s on 16 vCPUs (AMD EPYC).", "HSE06 band edges of a bulk crystal in our DFT code (12 atoms): 19 s on 16 vCPUs (AMD EPYC).", "r²SCAN+rVV10 relaxation of a slab in our DFT code, 3 runs (70 to 178 atoms): 427 to 3,927 s each on 16 vCPUs (Intel Xeon).", "r²SCAN+rVV10 single point of a slab in our DFT code (178 atoms): 613 s on 60 vCPUs (AMD EPYC).", "r²SCAN+rVV10 single point of a slab in our DFT code, 2 runs (70 to 108 atoms): 168 to 330 s each on 16 vCPUs (Intel Xeon)."]}